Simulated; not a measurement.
{"material": "Fm-3m LiBr(100) on P6₃mc GaN(11-20)", "family": "junctions of semiconductors and insulators", "design": {"substrate": "GaN", "film": "LiBr", "fit": 1}, "method": "One abrupt interface between two stoichiometric slabs in vacuum, at 0 K, with the film strained to the substrate. Indices are on the axes of each space group's standard setting. Each crystal was relaxed beforehand in r²SCAN+rVV10 in VASP. The learned potential PET-MAD ranked its faces and endings, and with D3 chose the arrangement, and but for magnetic metals and some other magnets set the film's thinning and inner displacements and each slab's far face, which DFT holds as they are. r²SCAN+rVV10 in our DFT code (PAW, 480 eV, dipole correction) relaxed up to 6 Å on each side of the interface, and the same atoms of each slab alone, for up to three pairs of endings. The values are those of the pair with the highest work of separation less the cost of its two cuts, which is the potential's less what the bare slabs gain in DFT. Band edges are those of the unstrained bulk crystals in HSE06, plus any spin–orbit shift from r²SCAN in VASP, lined up by the atoms' potentials in each slab's middle, and followed to the interface along any field there.", "check_against_measurements": {"summary": "The valence offsets were compared with published measurements on 103 pairs, whatever face was measured, and the conduction offsets on 40, many of them derived from measured gaps. They were 0.91 and 0.93 eV off (root mean square). Half of the valence offsets were within 0.38 eV, but 19 missed by over 1 eV, and the worst by 3.9 eV. Sorted afterwards, those with a face that is said to be made neutral by a partly filled plane, or with a warning of a field, did no better than predicting no change, and those with a gap of over 6 eV were about 1.2 eV off. The work and the dipole are unchecked. About a fifth of the library was added after this comparison: most of its magnets, ordered alloys and semimetals, every crystal of over 24 atoms, and those with Pr, Nd or a noble gas.", "properties": {"valence offset": {"bar": "missed, with a mean error in a change of 0.92 eV, against a bar of 0.35 and 1.76 for predicting no change", "least_change_taken_as_resolved": "0.95 eV"}, "conduction offset": {"bar": "missed, with a mean error in a change of 0.70 eV, against a bar of 0.35 and 1.42 for predicting no change", "least_change_taken_as_resolved": "0.95 eV"}}}, "known_limit": "Our DFT code often warns that a k-mesh, which is shifted off Γ, lacks the crystal's symmetry. For 107 bulk crystals with that warning, the HSE06 gaps were within 0.1 eV of VASP's. Its effect on the slabs is untested.", "warnings": ["Nothing tests how far the two crystals would react in time, or whether this interface could be grown. Other faces, endings or oxygen contents can give very different values."], "substrate": {"formula": "GaN", "space_group": "P6_3mc", "lattice_lengths_A": [3.182, 3.182, 5.183], "face": "(11-20)", "cells_in_the_ending": 1, "outer_planes_before_relaxing": "Ga₂N₂, Ga₂N₂ at 1.6 Å", "on_the_relaxed_bare_face": "each element's outermost atom lies at a depth of 0.0 Å for N and 0.2 Å for Ga", "hse06_gap_eV": 3.2, "r2scan_rvv10_gap_without_spin_orbit_coupling_eV": 2.32, "spin_orbit_coupling_included": true, "bare_ionisation_energy_eV": 6.62, "bare_electron_affinity_eV": 3.43}, "film": {"formula": "LiBr", "space_group": "Fm-3m", "lattice_lengths_A": [5.442, 5.442, 5.442], "face": "(100)", "cells_in_the_ending": 1, "outer_planes_before_relaxing": "LiBr, LiBr at 2.7 Å", "on_the_relaxed_bare_face": "each element's outermost atom lies at a depth of 0.0 Å for Br and 0.3 Å for Li", "note": "The lattice lengths are the unstrained crystal's, and the bare levels the strained film's.", "hse06_gap_eV": 6.13, "r2scan_rvv10_gap_without_spin_orbit_coupling_eV": 5.91, "spin_orbit_coupling_included": true, "bare_ionisation_energy_eV": 7.13, "bare_electron_affinity_eV": 0.99}, "fit": "2 cells of LiBr(100) on 1 of GaN(11-20), with [010] along [0001], in 28.6 Å² and 76 atoms; the film is strained by +1.3% and −4.8% in the plane and +1.6% along its normal", "values": {"valence_offset_eV": -1.31, "conduction_offset_eV": 1.62, "work_of_separation_J_per_m2": 1.25, "shortest_distance_across_A": 1.99, "interface_dipole_eV": -0.81, "alignment": "straddling (type I), with the lower conduction edge in GaN and the higher valence edge in GaN"}, "standard_errors": {}, "definitions": {"valence_offset_eV": "The film's valence edge less the substrate's.", "conduction_offset_eV": "The film's conduction edge less the substrate's.", "work_of_separation_J_per_m2": "The energy to part the interface into two relaxed slabs, with the film still strained.", "shortest_distance_across_A": "The shortest distance between an atom of the substrate and one of the film.", "interface_dipole_eV": "How far joining raises the film's levels against the substrate's, from where a common vacuum level puts them."}, "search": ["the learned potential PET-MAD, with D3's dispersion, relaxed 32 placings, and has a work of separation of 1.32 J/m² for this one", "GaN ends, before relaxing and in one cell of its face, in Ga₂N₂, Ga₂N₂ at 1.6 Å", "LiBr ends, before relaxing and in one cell of its face, in LiBr, LiBr at 2.7 Å"], "other_endings": [], "bonding": "shortest distance across 1.99 Å (Li–N, the film's atom first); contacts within 1.17 times their covalent radii and 0.7 Å of both atoms' shortest: Li–N 7.0 per nm² at 1.99 Å, Br–Ga 7.0 per nm² at 2.61 Å", "structure": {"cell_A": [[5.183, 0.0, 0.0], [0.0, 5.512, 0.0], [0.0, 0.0, 50.4]], "symbols": "Ga Ga N N Ga Ga N N Ga Ga N N Ga Ga N N Ga Ga N N Ga Ga N N Ga Ga N N Ga Ga N N Ga Ga N N Ga Ga N N Ga Ga N N Ga Ga N N Li Br Li Br Li Br Li Br Li Br Li Br Li Br Li Br Li Br Li Br Li Br Li Br Li Br Li Br", "substrate_atoms": 48, "positions_from_the_learned_potential_A": [[5.06, 0.73, 7.26], [2.46, 4.78, 7.26], [3.25, 0.93, 7.03], [0.66, 4.57, 7.03], [5.18, 3.65, 8.58], [2.59, 1.86, 8.58], [3.23, 3.68, 8.62], [0.64, 1.84, 8.62], [5.18, 0.91, 10.24], [2.59, 4.6, 10.24], [3.22, 0.93, 10.21], [0.63, 4.58, 10.21], [5.18, 3.67, 11.81], [2.59, 1.84, 11.81], [3.23, 3.67, 11.81], [0.64, 1.84, 11.81], [5.18, 0.92, 13.4], [2.59, 4.59, 13.4], [3.23, 0.92, 13.4], [0.64, 4.59, 13.4], [5.18, 3.67, 14.99], [2.59, 1.84, 14.99], [3.23, 3.67, 14.99], [0.64, 1.84, 14.99], [5.18, 0.92, 16.58], [2.59, 4.59, 16.58], [3.23, 0.92, 16.58], [0.64, 4.59, 16.58], [5.18, 3.67, 18.17], [2.59, 1.84, 18.17], [3.23, 3.67, 18.17], [0.64, 1.84, 18.17], [0.0, 0.92, 19.76], [2.59, 4.6, 19.76], [3.23, 0.92, 19.75], [0.64, 4.6, 19.75], [0.0, 3.67, 21.33], [2.59, 1.85, 21.33], [3.23, 3.68, 21.34], [0.64, 1.83, 21.34], [0.01, 0.9, 22.96], [2.6, 4.61, 22.96], [3.24, 0.92, 22.93], [0.65, 4.59, 22.93], [5.11, 3.55, 24.37], [2.52, 1.97, 24.37], [3.24, 3.7, 24.5], [0.65, 1.82, 24.5], [3.07, 4.14, 43.11], [0.48, 4.14, 43.37], [0.49, 4.15, 40.63], [3.08, 4.14, 40.54], [0.48, 1.38, 37.83], [0.48, 4.14, 37.83], [0.48, 4.14, 35.06], [0.48, 1.38, 35.06], [0.48, 1.38, 32.3], [0.48, 4.14, 32.3], [0.47, 4.16, 29.7], [0.48, 1.38, 29.51], [0.47, 1.34, 26.43], [0.53, 4.24, 26.78], [0.48, 1.39, 43.11], [3.07, 1.38, 43.37], [3.08, 1.39, 40.63], [0.48, 1.38, 40.54], [3.07, 4.14, 37.83], [3.07, 1.38, 37.83], [3.07, 1.38, 35.06], [3.07, 4.14, 35.06], [3.07, 4.14, 32.3], [3.07, 1.38, 32.3], [3.07, 1.41, 29.69], [3.07, 4.13, 29.51], [3.06, 4.18, 26.43], [3.12, 1.28, 26.78]], "relaxed_positions_A": [[5.06, 0.73, 7.26], [2.46, 4.78, 7.26], [3.25, 0.93, 7.03], [0.66, 4.57, 7.03], [5.18, 3.65, 8.58], [2.59, 1.86, 8.58], [3.23, 3.68, 8.62], [0.64, 1.84, 8.62], [5.18, 0.91, 10.24], [2.59, 4.6, 10.24], [3.22, 0.93, 10.21], [0.63, 4.58, 10.21], [5.18, 3.67, 11.81], [2.59, 1.84, 11.81], [3.23, 3.67, 11.81], [0.64, 1.84, 11.81], [5.18, 0.92, 13.4], [2.59, 4.59, 13.4], [3.23, 0.92, 13.4], [0.64, 4.59, 13.4], [5.18, 3.67, 14.99], [2.59, 1.84, 14.99], [3.23, 3.67, 14.99], [0.64, 1.84, 14.99], [5.18, 0.92, 16.58], [2.59, 4.59, 16.58], [3.23, 0.92, 16.58], [0.64, 4.59, 16.58], [5.18, 3.67, 18.17], [2.59, 1.84, 18.17], [3.23, 3.67, 18.17], [0.64, 1.84, 18.17], [0.0, 0.92, 19.76], [2.59, 4.59, 19.76], [3.23, 0.92, 19.75], [0.64, 4.59, 19.75], [-0.0, 3.67, 21.33], [2.59, 1.85, 21.33], [3.23, 3.68, 21.34], [0.64, 1.83, 21.34], [0.01, 0.9, 22.96], [2.6, 4.61, 22.96], [3.24, 0.92, 22.93], [0.65, 4.59, 22.93], [5.1, 3.54, 24.37], [2.51, 1.97, 24.37], [3.24, 3.7, 24.5], [0.65, 1.81, 24.5], [3.07, 4.14, 43.18], [0.48, 4.14, 43.43], [0.48, 4.15, 40.7], [3.07, 4.14, 40.6], [0.48, 1.38, 37.89], [0.48, 4.14, 37.89], [0.48, 4.14, 35.12], [0.48, 1.38, 35.12], [0.48, 1.38, 32.36], [0.48, 4.14, 32.36], [0.47, 4.14, 29.7], [0.48, 1.39, 29.57], [0.46, 1.32, 26.42], [0.52, 4.23, 26.81], [0.48, 1.39, 43.18], [3.07, 1.38, 43.43], [3.07, 1.39, 40.7], [0.48, 1.38, 40.6], [3.07, 4.14, 37.89], [3.07, 1.38, 37.89], [3.07, 1.38, 35.12], [3.07, 4.14, 35.12], [3.07, 4.14, 32.36], [3.07, 1.38, 32.36], [3.07, 1.4, 29.7], [3.07, 4.13, 29.57], [3.05, 4.2, 26.42], [3.11, 1.29, 26.81]], "largest_force_eV_per_A": 0.073}, "run_times": ["structure search with the learned potential PET-MAD and D3 (76 atoms): 103 s on 16 vCPUs (Intel Xeon).", "r²SCAN+rVV10 potentials and edges of a bulk crystal in our DFT code, 2 runs (2 to 4 atoms): 5 to 6 s each on 16 vCPUs (AMD EPYC, Intel Xeon).", "HSE06 band edges of a bulk crystal in our DFT code, 2 runs (2 to 4 atoms): 5 to 9 s each on 16 vCPUs (AMD EPYC, Intel Xeon).", "r²SCAN+rVV10 relaxation of a slab in our DFT code, 3 runs (28 to 76 atoms): 26 to 160 s each on 16 vCPUs (AMD EPYC, Intel Xeon).", "r²SCAN+rVV10 single point of a slab in our DFT code, 3 runs (28 to 76 atoms): 11 to 48 s each on 16 vCPUs (AMD EPYC)."]}